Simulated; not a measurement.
{"title": "Ordered monolayers of R–SH (R = dodecyl) on bare β-Mo₂N(001)", "method": "Plane-wave PAW DFT in VASP 6.6.1, at 0 K with no vibrations. rev-vdW-DF2 relaxed the structures, and r²SCAN+rVV10, optB88-vdW and BEEF-vdW are single points on those. The three vdW-DFs use VASP's recommended PAW datasets at 500 eV, and r²SCAN+rVV10 harder ones at 600 eV. The single points have real-space projectors, a dipole correction and on a metal a finer mesh of k-points than the relaxations. Smearing is Gaussian, of 0.15 eV on a metal and otherwise 0.03, and energies are extrapolated to none. At each density, rigid molecules with extended chains were packed from random starts, the learned potential PET-MAD-S with D3 relaxed and varied the best of those, and DFT relaxed the lowest few. The free molecule is the lowest of up to four conformers, with its chain extended.", "known_errors": "This kind of calculation missed our marks against measured monolayers, each of which was compared at its measured density, or else at the one with the lowest energy per molecule. For 33 layers the change of work function was off by 0.5 to 0.6 eV (69 to 87%, by the functional), mostly too negative, which is about as poor as guessing one value. Only 8 of those were measured from a clean face, and there rev-vdW-DF2 was off by 0.4 eV (56%). The tilts of 22 were off by 23° (109%), mostly too large. The thicknesses of 13 were off by 18%, and the densities of 18 by 19%, both mostly too small. The energies are unchecked. A second, harder search of 55 random layers found a packing over 0.1 eV lower for 3 of them, by up to 0.3 eV (16%). It moved their changes of work function, which depend strongly on the packing, by about 0.14 eV (12%) on average, and by up to 1.6 eV. Finer k-points moved 16 layers' energies by at most 0.02 eV (0.3% on average). The layer is a perfect crystal with at most three molecules in its cell, on a flat face. So small a cell can space the heads unevenly, which overstates a layer's crowding. A real layer has disordered chains, domains and pinholes, and may rebuild the face, as thiolates do on Cu, Ag and Au by binding adatoms. The search started from the stated form of the head, with acidic protons free to move, so another form may be lower. No barrier to forming the layer, or to its falling apart, was calculated. The energies leave out the entropy that a gas loses on binding, and any solvent, so they don't by themselves say which density forms. ", "face": {"name": "bare β-Mo₂N(001)", "made": "The slab was cut from the bulk crystal, with 4 atomic layers. The lowest 2 are held at the bulk's places. The best arrangements from annealing with the learned potential PET-MAD-S were at most 0.01 eV lower in DFT. It keeps the lattice constants of r²SCAN+rVV10, and was relaxed again in each layer's own cell.", "caveat": "In r²SCAN+rVV10 this slab is slightly lower with weak magnetic moments, which may be an artefact of the functional. The values here are with no spin.", "known_error": "The values are for the face as it was prepared, unless a doubt says otherwise. "}, "molecule": {"formula": "C₁₂H₂₆S", "smiles": "SCCCCCCCCCCCC", "R": "dodecyl"}, "equation": "R–SH → RS* + ½ H₂", "notation": "* marks what is on the face, and a negative energy is downhill from the clean face and the gas. A tilt is from the face's normal, and the thickness runs from the clean face's highest atom to each molecule's highest, both other than H, and is averaged over the cell's molecules. The change of work function is that of the vacuum level over the face, against that under the slab.", "layers": [{"molecules_per_nm²": 5.54, "area_per_molecule_Å²": 18.0, "molecules_in_the_cell": 1, "k_points": "10×10", "energy_per_area_in_rev-vdW-DF2_eV_per_nm²": -16.2, "work_function_of_the_clean_slab_eV": {"rev-vdW-DF2": 4.14, "r²SCAN+rVV10": 3.81, "optB88-vdW": 4.15, "BEEF-vdW": 4.06}, "tilt_of_each_tail_degrees": [22], "thickness_Å": 16.0, "gauche_bonds_within_the_cell's_tails": 0, "each_molecule's_bonds_to_the_face_Å": ["S–Mo 2.52, S–Mo 2.54"], "packings_relaxed_with_the_potential": 50, "DFT's_other_packings_above_it_eV_per_molecule": [0.04, 0.04]}, {"molecules_per_nm²": 3.69, "area_per_molecule_Å²": 27.1, "molecules_in_the_cell": 2, "k_points": "5×7", "energy_per_area_in_rev-vdW-DF2_eV_per_nm²": -11.2, "work_function_of_the_clean_slab_eV": {"rev-vdW-DF2": 4.14, "r²SCAN+rVV10": 3.8, "optB88-vdW": 4.15, "BEEF-vdW": 4.06}, "tilt_of_each_tail_degrees": [48, 49], "thickness_Å": 12.1, "gauche_bonds_within_the_cell's_tails": 0, "each_molecule's_bonds_to_the_face_Å": ["S–Mo 2.51, S–Mo 2.56", "S–Mo 2.54, S–Mo 2.58, S–Mo 2.61, S–Mo 2.65"], "packings_relaxed_with_the_potential": 80, "DFT's_other_packings_above_it_eV_per_molecule": [0.0, 0.03]}], "between_the_densities": {"one_density_is_within_0.05_eV_of_the_lowest_in_every_method": true, "energy_of_each_added_molecule_eV": {"from 3.69 to 5.54 per nm²": {"rev-vdW-DF2": -2.7, "BEEF-vdW": -1.7}}, "note": "An added molecule's energy is a small difference between two layers, which magnifies their errors several times."}, "structure_of_one_layer": {"molecules_per_nm²": 5.54, "cell_Å": [[3.004, -3.004, 0.0], [3.004, 3.004, 0.0], [0.0, 0.0, 42.0]], "atoms_Å": ["Mo 3.00 0.00 1.00 held", "N 1.50 -1.50 1.11 held", "Mo 0.00 0.00 1.22 held", "Mo 1.50 1.50 2.97 held", "N 3.00 0.00 3.09 held", "Mo 1.50 -1.50 3.20 held", "Mo 3.02 -2.97 5.18", "N 1.53 1.51 5.06", "Mo 3.07 0.02 5.28", "Mo 1.43 -1.55 7.03", "N 0.03 0.10 7.28", "Mo 1.66 1.44 7.12", "S 3.10 0.71 9.05", "C 3.04 2.05 10.33", "C 4.00 1.77 11.48", "C 3.83 2.78 12.63", "C 4.73 2.49 13.83", "C 4.54 3.48 14.98", "C 5.41 3.17 16.20", "C 5.22 4.16 17.35", "C 6.08 3.84 18.58", "C 5.89 4.82 19.73", "C 6.73 4.51 20.97", "C 6.52 5.49 22.12", "C 7.36 5.19 23.36", "H 2.00 2.08 10.68", "H 3.26 3.01 9.83", "H 5.04 1.79 11.11", "H 3.81 0.75 11.87", "H 4.03 3.80 12.25", "H 2.77 2.78 12.95", "H 4.52 1.46 14.20", "H 5.79 2.49 13.51", "H 4.77 4.50 14.62", "H 3.48 3.49 15.28", "H 6.47 3.15 15.90", "H 5.18 2.15 16.56", "H 4.16 4.18 17.65", "H 5.46 5.18 17.00", "H 5.84 2.81 18.93", "H 7.14 3.81 18.29", "H 4.82 4.85 20.02", "H 6.13 5.85 19.38", "H 7.80 4.49 20.69", "H 6.50 3.48 21.32", "H 5.45 5.50 22.39", "H 6.75 6.52 21.76", "H 8.44 5.20 23.13", "H 7.12 4.20 23.77", "H 7.18 5.93 24.15"]}, "run_times": ["rev-vdW-DF2 relaxation of a molecule in VASP, with the learned potential PET-MAD-S choosing the steps, 2 runs (39 atoms): 254 to 431 s each on 32 vCPUs (AMD EPYC).", "single points of a molecule in VASP, in rev-vdW-DF2, optB88-vdW, BEEF-vdW (39 atoms): 370 s on 32 vCPUs (AMD EPYC).", "single points of a molecule in VASP, in r²SCAN+rVV10 (39 atoms): 375 s on 32 vCPUs (AMD EPYC).", "rev-vdW-DF2 relaxation of a molecule in VASP, with the learned potential PET-MAD-S choosing the steps (2 atoms): 160 s on 8 vCPUs (AMD EPYC).", "single points of a molecule in VASP, in rev-vdW-DF2, optB88-vdW, BEEF-vdW (2 atoms): 206 s on 8 vCPUs (AMD EPYC).", "single points of a molecule in VASP, in r²SCAN+rVV10 (2 atoms): 183 s on 8 vCPUs (AMD EPYC).", "search over packings with the learned potential PET-MAD-S and D3 (50 atoms): 222 s on 16 vCPUs (AMD EPYC).", "rev-vdW-DF2 relaxation in VASP, with the learned potential PET-MAD-S choosing the steps, 7 runs (12 to 50 atoms): 1,052 to 4,883 s each on 16 vCPUs (AMD EPYC, Intel Xeon).", "single points in VASP, in rev-vdW-DF2, optB88-vdW, BEEF-vdW, 3 runs (12 to 50 atoms): 869 to 5,434 s each on 16 vCPUs (AMD EPYC).", "single points in VASP, in r²SCAN+rVV10, 4 runs (12 to 112 atoms): 1,537 to 8,772 s each on 32 vCPUs (AMD EPYC).", "single points in VASP, in rev-vdW-DF2, with spin (50 atoms): 513 s on 16 vCPUs (Intel Xeon).", "search over packings with the learned potential PET-MAD-S and D3 (112 atoms): 442 s on 32 vCPUs (Intel Xeon).", "rev-vdW-DF2 relaxation in VASP, with the learned potential PET-MAD-S choosing the steps, 3 runs (112 atoms): 3,003 to 6,232 s each on 32 vCPUs (AMD EPYC, Intel Xeon).", "single points in VASP, in rev-vdW-DF2, optB88-vdW, BEEF-vdW (112 atoms): 4,253 s on 32 vCPUs (AMD EPYC).", "single points in VASP, in rev-vdW-DF2, with spin (112 atoms): 2,117 s on 32 vCPUs (AMD EPYC)."]}